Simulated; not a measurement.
{"formula": "Sb3SCl7", "space_group": "Cm", "property": "orbital make-up of the electronic states", "method": {"name": "r²SCAN+rVV10, with Löwdin's projections of the states", "program": "our DFT code", "known_error": "In our tests on 61 crystals, our DFT code and VASP agreed within 0.05 eV on a centre and 1 point on a share nine times in ten, but another choice of orbitals often changes a share by 10 to 60% of itself, and typically moves a centre by 0.1 eV, or by 0.3 for an early metal's d and 0.7 for a metal's p."}, "notes": ["Our DFT code projects the states on free atoms' orbitals, made orthogonal by Löwdin's method, and our own script averages over energy, so counts and shares are approximate.", "A shell's centre is the mean energy of the middle 80% of its filled states, over all its element's atoms, and its marks are the means around their 10% and 90% points. Its count includes its share of the bonds, so a formally empty shell has one too.", "Energies are from the valence-band top, and states are counted down to −17 eV. A shell may have gaps between its marks, so its centre is a mean and needn't be a level. Weight in a distant band can pull a mark far out, and the centre too.", "The shares of the highest filled and the lowest empty state are means over any states that are degenerate with them. Those within 0.3 eV can differ, since a flatter band nearby can outweigh that state.", "The rest of the states lies in shells that aren't named, such as most elements' outer s, or in no orbital, as between the atoms.", "These states are calculated without spin–orbit coupling, which would split Sb 5p.", "The remaining notes are on the crystal's structure and ground state.", "The gap of a halide in r²SCAN+rVV10 is typically 25 to 35% too narrow, by our tests."], "values": {"filled_shells": {"Sb 5s": {"electrons_per_atom": 1.9, "centre_eV": -7.26, "lower_mark_eV": -12.7, "upper_mark_eV": -0.4}, "Sb 5p": {"electrons_per_atom": 2.1, "centre_eV": null, "lower_mark_eV": null, "upper_mark_eV": -1.5}, "S 3p": {"electrons_per_atom": 4.5, "centre_eV": -2.07, "lower_mark_eV": -5.7, "upper_mark_eV": -0.3}, "Cl 3p": {"electrons_per_atom": 5.4, "centre_eV": -2.32, "lower_mark_eV": -4.4, "upper_mark_eV": -1.0}}, "shares_within_0.3_eV_of_the_valence_band_top_percent": {"Cl 3p": 51, "S 3p": 23, "Sb 5s": 17, "Sb 5p": 8, "the rest": 1}, "shares_within_0.3_eV_of_the_conduction_band_bottom_percent": {"Sb 5p": 67, "Cl 3p": 16, "S 3p": 3, "Sb 5s": 1, "the rest": 13}, "shares_of_the_highest_filled_state_percent": {"Cl 3p": 50, "S 3p": 24, "Sb 5s": 17, "Sb 5p": 7, "the rest": 1}, "shares_of_the_lowest_empty_state_percent": {"Sb 5p": 67, "Cl 3p": 15, "Sb 5s": 2, "S 3p": 1, "the rest": 16}}, "structure": {"cell": {"a": 11.454, "b": 7.798, "c": 9.327, "beta": 126.95}, "sites": [["Sb", "2a", 0, 0, 0], ["Sb", "4b", 0.2319, 0.2453, 0.469], ["S", "2a", 0.0349, 0, 0.2937], ["Cl", "2a", 0.436, 0, 0.6188], ["Cl", "2a", 0.538, 0, 0.3063], ["Cl", "2a", 0.9498, 0, 0.6241], ["Cl", "4b", 0.2511, 0.2628, 0.2286], ["Cl", "4b", 0.3219, 0.2737, 0.8877]], "relaxed_in": "r²SCAN+rVV10", "starting_structure": "a guess, made by putting other elements into a known structure and scaling its cell"}, "ground_state": {"method": "r²SCAN+rVV10", "program": "our DFT code", "energy_above_hull_meV_per_atom": 60, "magnetic_order": "none"}, "notes_on_the_results": {"notes": ["Part of Sb 5p lies far down, among the s bands, which pull its lower mark down to −14.2 eV, and can pull its centre too, which comes out at −4.63 eV, so neither is given as a value."]}, "run_times": {"this_property": ["Our DFT code, r²SCAN+rVV10 single point with density of states (11 atoms, 5×5×5 k-mesh, 10×10×10 k-mesh for the density of states): 57 s on 16 vCPUs (Intel Xeon)."]}}